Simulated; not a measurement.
{"property": "segregation of a dopant, solute or vacancy to a planar fault", "host": "Cu", "host_structure": "fcc", "fault": "top of the slip by 1/6[1 1 -2] on (1 1 1)", "guest": "Co on a site of Cu", "series": ["Guests on sites of Cu at the top of the slip by 1/6[1 1 -2] on (1 1 1) in fcc Cu"], "definition": "A segregation energy is that of the cell with the guest at a site, less that with it at the reference, 11.4 Å from the fault's middle. A negative one means that the fault binds the guest. The crystal has slipped by 0.53 of the vector, where its energy is highest, so a negative one lowers the barrier to slip.", "method": "r²SCAN, with plane waves and PAW, in a fixed periodic cell of 132 sites, in which the faults lie 23 Å apart and the guest 8.8 Å from its images. The learned potential PET-MAD, which knows no charge, relaxed 15 starts, with the guest or its neighbours pushed off each site. r²SCAN relaxed every atom, from each ideal site, keeping each start's symmetry, with each atomic plane's centre held sideways. The plane waves faded out smoothly about a cutoff of 510 eV, with Gaussian smearing of 0.2 eV, and energies are taken to zero width. It was relaxed on 4×4×1 k-points, and its energy is on 7×7×2. The DFT code's search for lower electronic states ran on each final structure, on the coarser mesh, and included magnetic ones. PBEsol and RPBE repeated the main sites as single points on r²SCAN's structures, at 390 and 390 eV. The structures were scaled by 0.997 for PBEsol and 1.027 for RPBE, which brings the pure host to that functional's own volume. There is no spin–orbit coupling, and no vibration or temperature. Neighbours are listed out to 3.08 Å, or to 1.22 times the nearest one's distance if that is more.", "known_errors": "These segregation energies haven't been checked against measurements. Wider or longer cells, or denser k-meshes, moved the energies of ten substitutional solutes in nonmagnetic elemental metals by 0.005 eV (5%) on average, and at most by 0.02. Larger cells weren't tried in compounds. A search with three times the starts and no symmetry changed one of 13 cases drawn at random, none of them an interstitial, by over 0.01 eV. That was Ni in TiN, by 0.06, which can leave its site in several directions. A metal's expansion is an estimate, corrected by the finer mesh's stress and a guessed stiffness, and can differ by 0.05 Å from its relaxed structure's.", "segregation_energy_on_the_site_nearest_the_fault's_middle_eV": {"r2SCAN": 0.037, "PBEsol": 0.045, "RPBE": 0.036}, "agreement": "The methods agree on the sign. They span 0.009, or 23% of their mean size.", "lowest_site_near_the_fault": {"height_ang": -5.19, "segregation_energy_eV": {"r2SCAN": -0.001, "PBEsol": -0.006, "RPBE": -0.003}}, "sites": [{"height_ang": -1.06, "segregation_energy_eV": {"r2SCAN": 0.037, "PBEsol": 0.045, "RPBE": 0.036}, "r2SCAN": {"without_the_guest": {"neighbours_ang": "2 Cu at 2.471, 9 Cu at 2.529, 1 Cu at 3.018, 1 Cu at 3.081", "bader_charge_e": 0.0}, "neighbours_ang": "2 Cu at 2.479, 2 Cu at 2.516, 4 Cu at 2.529, 1 Cu at 2.538, 2 Cu at 2.548, 1 Cu at 3.036, 1 Cu at 3.059", "move_off_the_site_ang": 0.02, "bader_charge_e": 0.19, "moment_muB": 1.84, "segregation_on_the_coarser_mesh_eV": 0.039}}, {"height_ang": -3.13, "segregation_energy_eV": {"r2SCAN": 0.0, "PBEsol": 0.002, "RPBE": 0.003}, "r2SCAN": {"without_the_guest": {"neighbours_ang": "12 Cu at 2.529", "bader_charge_e": 0.0}, "neighbours_ang": "12 Cu at 2.531", "move_off_the_site_ang": 0.0, "bader_charge_e": 0.19, "moment_muB": 1.84, "segregation_on_the_coarser_mesh_eV": 0.0}}, {"height_ang": -5.19, "segregation_energy_eV": {"r2SCAN": -0.001, "PBEsol": -0.006, "RPBE": -0.003}, "r2SCAN": {"without_the_guest": {"neighbours_ang": "12 Cu at 2.528", "bader_charge_e": 0.0}, "neighbours_ang": "12 Cu at 2.530", "move_off_the_site_ang": 0.0, "bader_charge_e": 0.19, "moment_muB": 1.83, "segregation_on_the_coarser_mesh_eV": 0.003}}, {"height_ang": -9.32, "segregation_energy_eV": {"r2SCAN": 0.0}, "r2SCAN": {"without_the_guest": {"neighbours_ang": "12 Cu at 2.528", "bader_charge_e": 0.0}, "neighbours_ang": "12 Cu at 2.530", "move_off_the_site_ang": 0.0, "bader_charge_e": 0.19, "moment_muB": 1.83, "segregation_on_the_coarser_mesh_eV": 0.002}}, {"height_ang": -11.39, "role": "the reference", "stands_at_eV": 0.0, "r2SCAN": {"without_the_guest": {"neighbours_ang": "12 Cu at 2.528", "bader_charge_e": 0.0}, "neighbours_ang": "12 Cu at 2.530", "move_off_the_site_ang": 0.0, "bader_charge_e": 0.19, "moment_muB": 1.83}}], "change_in_the_fault's_energy_for_each_percent_of_those_sites_mJ_per_m2": {"about": "It's an estimate for dilute guests spread at random, with no segregation. One part sums the energies on the 6 atomic planes of Cu nearest the fault, and is uncertain by about 0.9, from the reference alone. The other is from the fault's own stress, as each per cent changes the lattice by +0.014%, taken as alike along all axes.", "r2SCAN": 2.2, "its_parts": {"from_the_sites": 2.1, "from_the_lattice": 0.1}}, "relaxation_volume_at_the_reference_from_the_cell's_pressure_r2SCAN_ang3": 0.5, "clean_fault_r2SCAN": {"energy_mJ_per_m2": 187, "expansion_along_the_normal_ang": 0.06, "volume_for_each_site_ang3": 11.46}, "perfect_crystal_r2SCAN": {"space_group": "Fm-3m (225)", "unstrained_cell_to_which_the_indices_refer": {"a_ang": 3.576, "b_ang": 3.576, "c_ang": 3.576, "alpha": 90.0, "beta": 90.0, "gamma": 90.0}, "bulk_modulus_at_fixed_shape_and_sites_GPa": 162}, "structures_r2SCAN": {"about": "The atoms are those nearest the guest, in Å from it, with z along the fault's normal.", "cell_ang": [[7.585, -4.379, 0.0], [0.0, 8.759, 0.0], [-0.594, -0.343, 22.775]], "at_a_height_of_-1.06_ang": ["Co 0.000 0.000 0.000", "Cu -0.614 1.107 2.131", "Cu 0.652 -1.085 2.131", "Cu 1.248 2.185 -0.003", "Cu 2.516 -0.012 -0.003", "Cu 1.246 -2.200 0.004", "Cu -1.282 2.179 0.004", "Cu -0.018 1.454 -2.070", "Cu 1.250 -0.743 -2.070", "Cu -1.279 -0.738 -2.064", "Cu -1.286 -2.200 0.003", "Cu -2.548 -0.014 0.003", "Cu -1.875 -1.083 2.128", "Cu 1.914 1.105 2.115", "Cu 2.509 1.448 -2.067", "Cu -0.018 -2.927 -2.063", "Cu -2.544 1.448 -2.063", "Cu -0.609 -3.272 2.126", "Cu -3.138 1.109 2.126", "Cu 3.179 -1.082 2.121", "Cu 0.652 3.295 2.121", "Cu -0.612 -0.353 4.195", "Cu -1.875 3.300 2.124", "Cu 1.920 -3.274 2.124", "Cu 3.772 2.178 0.001", "Cu -0.020 4.370 0.001", "Cu 3.774 -2.202 0.001", "Cu 3.779 -0.742 -2.068", "Cu 1.247 3.643 -2.068", "Cu 1.247 0.720 -4.132"], "at_the_reference": ["Co 0.000 0.000 0.000", "Cu 1.265 2.191 0.000", "Cu 2.530 0.000 0.000", "Cu -1.265 -2.191 0.000", "Cu 1.265 -2.191 0.000", "Cu -2.530 0.000 0.000", "Cu -1.265 2.191 0.000", "Cu -1.265 -0.730 -2.067", "Cu -1.265 0.731 2.067", "Cu 0.000 1.461 -2.067", "Cu 0.000 -1.461 2.067", "Cu 1.265 -0.731 -2.067", "Cu 1.265 0.730 2.067", "Cu -2.527 -1.459 2.065", "Cu 2.527 1.459 -2.065", "Cu 2.527 -1.459 2.065", "Cu 0.000 -2.918 -2.065", "Cu 0.000 2.918 2.065", "Cu -2.527 1.459 -2.065", "Cu 3.793 2.190 0.000", "Cu 0.000 4.379 0.000", "Cu 3.793 -2.190 0.000", "Cu 3.794 -0.730 -2.067", "Cu -2.529 2.920 2.067", "Cu -1.264 3.651 -2.067", "Cu -1.264 -3.651 2.067", "Cu 1.264 3.651 -2.067", "Cu 1.264 -3.651 2.067", "Cu 2.529 -2.920 -2.067", "Cu -3.794 0.730 2.067"]}, "run_times": ["r²SCAN relaxation of the perfect crystal, in the DFT code (1 atoms): 12 s on 8 vCPUs (AMD EPYC).", "r²SCAN single points of the perfect crystal, in the DFT code (11 atoms): 170 s on 8 vCPUs (AMD EPYC).", "r²SCAN relaxations and single points along a slip, in the DFT code, 2 runs (11 atoms): 108 to 1,056 s each on 16 vCPUs (AMD EPYC).", "a search of a guest's sites and forms on the learned potential PET-MAD (132 atoms): 40 s on 16 vCPUs (Intel Xeon).", "r²SCAN runs of the wide cell without a guest, in the DFT code, 2 runs (132 atoms): 79 to 477 s each on 16 vCPUs (AMD EPYC).", "r²SCAN relaxation and single point of a guest at one site, in the DFT code, 4 runs (132 atoms): 1,529 to 1,941 s each on 32 vCPUs (AMD EPYC).", "r²SCAN relaxation and single point of a guest at one site, in the DFT code (132 atoms): 1,407 s on 16 vCPUs (AMD EPYC).", "PBEsol search for the perfect crystal's volume, in the DFT code (1 atoms): 4 s on 8 vCPUs (AMD EPYC).", "PBEsol single points on r²SCAN's structures, in the DFT code, 4 runs (132 atoms): 971 to 1,902 s each on 16 vCPUs (AMD EPYC).", "RPBE search for the perfect crystal's volume, in the DFT code (1 atoms): 6 s on 8 vCPUs (AMD EPYC).", "RPBE single points on r²SCAN's structures, in the DFT code, 4 runs (132 atoms): 734 to 1,476 s each on 16 vCPUs (AMD EPYC)."]}